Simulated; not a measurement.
{"material": "F-43m BP(111)B on P-3m1 SnS₂(0001)", "family": "junctions of semiconductors and insulators", "design": {"substrate": "SnS2", "film": "BP", "fit": 1}, "method": "One abrupt interface between two stoichiometric slabs in vacuum, at 0 K, with the film strained to the substrate. Indices are on the axes of each space group's standard setting. Each crystal was relaxed beforehand in r²SCAN+rVV10 in VASP. The learned potential PET-MAD ranked its faces and endings, and with D3 chose the arrangement, and but for magnetic metals and some other magnets set the film's thinning and inner displacements and each slab's far face, which DFT holds as they are. r²SCAN+rVV10 in our DFT code (PAW, 480 eV, dipole correction) relaxed up to 6 Å on each side of the interface, and the same atoms of each slab alone, for up to three pairs of endings. The values are those of the pair with the highest work of separation less the cost of its two cuts, which is the potential's less what the bare slabs gain in DFT. Band edges are those of the unstrained bulk crystals in HSE06, plus any spin–orbit shift from r²SCAN in VASP, lined up by the atoms' potentials in each slab's middle, and followed to the interface along any field there.", "check_against_measurements": {"summary": "The valence offsets were compared with published measurements on 103 pairs, whatever face was measured, and the conduction offsets on 40, many of them derived from measured gaps. They were 0.91 and 0.93 eV off (root mean square). Half of the valence offsets were within 0.38 eV, but 19 missed by over 1 eV, and the worst by 3.9 eV. Sorted afterwards, those with a face that is said to be made neutral by a partly filled plane, or with a warning of a field, did no better than predicting no change, and those with a gap of over 6 eV were about 1.2 eV off. The work and the dipole are unchecked. About a fifth of the library was added after this comparison: most of its magnets, ordered alloys and semimetals, every crystal of over 24 atoms, and those with Pr, Nd or a noble gas.", "properties": {"valence offset": {"bar": "missed, with a mean error in a change of 0.92 eV, against a bar of 0.35 and 1.76 for predicting no change", "least_change_taken_as_resolved": "0.95 eV"}, "conduction offset": {"bar": "missed, with a mean error in a change of 0.70 eV, against a bar of 0.35 and 1.42 for predicting no change", "least_change_taken_as_resolved": "0.95 eV"}}}, "known_limit": "Our DFT code often warns that a k-mesh, which is shifted off Γ, lacks the crystal's symmetry. For 107 bulk crystals with that warning, the HSE06 gaps were within 0.1 eV of VASP's. Its effect on the slabs is untested.", "warnings": ["Nothing tests whether the two crystals would react, or whether this interface could be grown. Other faces, endings or oxygen contents can give very different values."], "caution": "Some of these results are doubtful; see the notes after them.", "substrate": {"formula": "SnS2", "space_group": "P-3m1", "lattice_lengths_A": [3.664, 3.664, 5.928], "face": "(0001)", "cells_in_the_ending": 1, "outer_planes_before_relaxing": "S, Sn at 1.5 Å, S at 2.9 Å", "hse06_gap_eV": 2.28, "r2scan_rvv10_gap_without_spin_orbit_coupling_eV": 1.69, "spin_orbit_coupling_included": true, "bare_ionisation_energy_eV": 7.31, "bare_electron_affinity_eV": 5.03}, "film": {"formula": "BP", "space_group": "F-43m", "lattice_lengths_A": [4.527, 4.527, 4.527], "face": "(111)B", "cells_in_the_ending": 4, "outer_planes_before_relaxing": "B, P₄ at 2.0 Å, B₄ at 2.6 Å", "note": "The lattice lengths are the unstrained crystal's, and the bare levels the strained film's.", "hse06_gap_eV": 1.95, "r2scan_rvv10_gap_without_spin_orbit_coupling_eV": 1.38, "spin_orbit_coupling_included": false, "bare_ionisation_energy_eV": 5.64, "bare_electron_affinity_eV": 3.69}, "fit": "4 cells of BP(111)B on 3 of SnS₂(0001), with [1-10] along [1-100], in 34.9 Å² and 108 atoms; the film is strained by −0.9% and −0.9% in the plane and +0.3% along its normal", "values": {"valence_offset_eV": 1.21, "conduction_offset_eV": 0.88, "work_of_separation_J_per_m2": 0.62, "shortest_distance_across_A": 1.92, "interface_dipole_eV": -0.46, "alignment": "staggered (type II), with the lower conduction edge in SnS₂ and the higher valence edge in BP"}, "standard_errors": {"valence_offset_eV": 0.06, "conduction_offset_eV": 0.06, "interface_dipole_eV": 0.06}, "definitions": {"valence_offset_eV": "The film's valence edge less the substrate's.", "conduction_offset_eV": "The film's conduction edge less the substrate's.", "work_of_separation_J_per_m2": "The energy to part the interface into two relaxed slabs, with the film still strained.", "shortest_distance_across_A": "The shortest distance between an atom of the substrate and one of the film.", "interface_dipole_eV": "How far joining raises the film's levels against the substrate's, from where a common vacuum level puts them.", "standard_errors": "Rough allowances for tied endings, a field in a slab, charge in r²SCAN's bands or a semimetal's gap on the k-mesh. They aren't statistical, and leave out the method's own error."}, "search": ["the learned potential PET-MAD, with D3's dispersion, relaxed 32 placings of 2 pairs of endings, and has a work of separation of 0.80 J/m² for this one", "SnS₂ ends, before relaxing and in one cell of its face, in S, Sn at 1.5 Å, S at 2.9 Å", "BP(111)B is made neutral by a partly filled outer plane, and ends, before relaxing and in 4 cells of its face, in B, P₄ at 2.0 Å, B₄ at 2.6 Å"], "other_endings": ["in the same DFT with BP ending in P₃, B₄ at 0.7 Å, P₄ at 2.6 Å, which ranks 0.52 J/m² behind: valence offset +1.50 eV, conduction offset +1.17 eV, dipole +0.59 eV and work of separation 0.15 J/m² (its joined cell's furthest atom, of B, moved 0.68 Å; less sure, for states deep in a bare slab's gap)"], "bonding": "shortest distance across 1.92 Å (B–S, the film's atom first); contacts within 1.17 times their covalent radii and 0.7 Å of both atoms' shortest: B–S 8.6 per nm² at 1.92–1.97 Å, P–S 2.9 per nm² at 2.13 Å", "structure": {"cell_A": [[0.0, 6.346, 0.0], [-5.496, -3.173, 0.0], [0.0, 0.0, 60.48]], "symbols": "S Sn S S Sn S S Sn S S Sn S S Sn S S Sn S S Sn S S Sn S S Sn S S Sn S S Sn S S Sn S B B B P P P P B B B B P P P P B B B B P P P P B B B B P P P P B B B B P P P P B B B B P P P P B B B B P P P P B B B B P P P P B B B B P P P P B", "substrate_atoms": 36, "positions_from_the_learned_potential_A": [[-1.83, 1.06, 7.69], [-3.66, 0.0, 9.16], [-3.66, 2.12, 10.62], [-1.83, 1.06, 13.62], [-3.66, 0.0, 15.08], [-3.66, 2.12, 16.55], [-1.83, 1.06, 19.55], [-3.66, 0.0, 21.01], [-3.66, 2.12, 22.47], [-1.84, 1.06, 25.34], [-3.63, 0.04, 26.96], [-3.34, 2.53, 28.71], [-3.66, -2.11, 7.69], [-5.49, -3.17, 9.16], [-0.0, 2.12, 10.62], [-3.66, -2.12, 13.62], [0.0, 0.0, 15.08], [0.0, 2.12, 16.55], [-3.66, -2.12, 19.55], [0.0, 0.0, 21.01], [0.0, 2.12, 22.47], [-3.68, 4.19, 25.49], [-0.05, 0.04, 26.97], [-0.32, 2.47, 28.73], [-5.49, 1.06, 7.69], [-1.83, 3.18, 9.16], [-1.83, -1.05, 10.62], [0.0, 4.23, 13.62], [-1.83, 3.17, 15.08], [-1.83, 5.29, 16.55], [0.0, 4.23, 19.55], [-1.83, 3.17, 21.01], [-1.83, 5.29, 22.47], [-0.01, 4.2, 25.48], [-1.83, 3.07, 26.74], [-1.87, -0.22, 29.6], [-4.6, -2.39, 52.79], [-4.6, 0.87, 52.78], [-1.93, 2.41, 52.79], [-2.75, 0.75, 52.6], [-2.75, 4.07, 52.6], [-0.13, 5.59, 52.6], [-0.04, 2.41, 52.55], [-2.78, 4.0, 50.56], [-2.78, 0.81, 50.56], [-0.03, 2.41, 50.51], [-0.04, 5.58, 50.56], [-0.95, 0.82, 49.9], [-0.95, 4.0, 49.9], [-3.7, 2.41, 49.92], [-3.69, -0.77, 49.9], [-0.95, 3.99, 47.94], [-0.95, 0.82, 47.94], [-3.7, -0.76, 47.94], [-3.7, 2.41, 47.94], [-4.61, -2.35, 47.28], [-4.61, 0.82, 47.28], [-1.87, 2.41, 47.28], [-1.87, -0.77, 47.28], [-4.61, 0.82, 45.32], [-4.61, -2.35, 45.32], [-1.87, -0.76, 45.32], [-1.87, 2.41, 45.32], [-2.78, 3.99, 44.66], [-2.78, 0.82, 44.66], [-0.03, 2.41, 44.66], [-0.03, 5.58, 44.66], [-2.78, 0.82, 42.7], [-2.78, 3.99, 42.7], [-0.03, 5.58, 42.7], [-0.03, 2.41, 42.7], [-0.95, 3.99, 42.04], [-0.95, 0.82, 42.04], [-3.7, -0.77, 42.04], [-3.7, 2.41, 42.04], [-0.95, 0.82, 40.08], [-0.95, 3.99, 40.08], [-3.7, 2.41, 40.08], [-3.7, -0.76, 40.08], [-4.61, 0.82, 39.42], [-4.61, -2.35, 39.42], [-1.87, -0.77, 39.42], [-1.87, 2.41, 39.42], [-4.61, -2.35, 37.46], [-4.61, 0.82, 37.46], [-1.87, 2.41, 37.46], [-1.87, -0.76, 37.46], [-2.78, 0.82, 36.8], [-2.78, 3.99, 36.8], [-0.03, 5.58, 36.8], [-0.03, 2.41, 36.8], [-2.79, 4.0, 34.83], [-2.78, 0.82, 34.85], [-0.03, 2.42, 34.84], [-0.03, 5.57, 34.83], [-0.94, 0.82, 34.22], [-0.97, 4.0, 34.14], [-3.69, 2.4, 34.17], [-3.69, -0.76, 34.18], [-0.95, 3.98, 32.11], [-0.9, 0.83, 32.3], [-3.72, -0.76, 32.21], [-3.7, 2.39, 32.2], [-4.59, -2.36, 31.61], [-4.61, 0.82, 31.56], [-1.86, 2.34, 31.55], [-1.87, -0.7, 31.62], [-1.85, 1.77, 29.64]], "relaxed_positions_A": [[-1.83, 1.06, 7.69], [-3.66, 0.0, 9.16], [-3.66, 2.12, 10.62], [-1.83, 1.06, 13.62], [-3.66, 0.0, 15.08], [-3.66, 2.12, 16.55], [-1.83, 1.06, 19.55], [-3.66, 0.0, 21.01], [-3.66, 2.12, 22.47], [-1.85, 1.02, 25.4], [-3.66, 0.04, 27.05], [-3.37, 2.49, 28.72], [-3.66, -2.11, 7.69], [-5.49, -3.17, 9.16], [-0.0, 2.12, 10.62], [-3.66, -2.12, 13.62], [0.0, 0.0, 15.08], [0.0, 2.12, 16.55], [-3.66, -2.12, 19.55], [0.0, 0.0, 21.01], [0.0, 2.12, 22.47], [-3.69, 4.21, 25.51], [-0.04, 0.03, 27.02], [-0.33, 2.54, 28.74], [-5.49, 1.06, 7.69], [-1.83, 3.18, 9.16], [-1.83, -1.05, 10.62], [0.0, 4.23, 13.62], [-1.83, 3.17, 15.08], [-1.83, 5.29, 16.55], [0.0, 4.23, 19.55], [-1.83, 3.17, 21.01], [-1.83, 5.29, 22.47], [-0.01, 4.22, 25.51], [-1.85, 3.07, 26.74], [-1.82, -0.2, 29.57], [-4.6, -2.38, 52.78], [-4.6, 0.88, 52.78], [-1.93, 2.42, 52.78], [-2.75, 0.76, 52.59], [-2.75, 4.08, 52.59], [-0.13, 5.6, 52.59], [-0.05, 2.42, 52.54], [-2.78, 4.01, 50.55], [-2.78, 0.82, 50.55], [-0.04, 2.42, 50.5], [-0.05, 5.59, 50.56], [-0.96, 0.82, 49.89], [-0.95, 4.01, 49.89], [-3.7, 2.42, 49.91], [-3.7, -0.76, 49.89], [-0.95, 4.0, 47.93], [-0.95, 0.83, 47.93], [-3.7, -0.76, 47.93], [-3.7, 2.42, 47.93], [-4.62, -2.34, 47.27], [-4.62, 0.83, 47.27], [-1.87, 2.42, 47.27], [-1.87, -0.76, 47.27], [-4.62, 0.83, 45.31], [-4.62, -2.34, 45.31], [-1.87, -0.76, 45.31], [-1.87, 2.42, 45.31], [-2.78, 4.0, 44.65], [-2.78, 0.83, 44.65], [-0.04, 2.42, 44.65], [-0.04, 5.59, 44.65], [-2.78, 0.83, 42.69], [-2.78, 4.0, 42.69], [-0.04, 5.59, 42.69], [-0.04, 2.42, 42.69], [-0.95, 4.0, 42.03], [-0.95, 0.83, 42.03], [-3.7, -0.76, 42.03], [-3.7, 2.42, 42.03], [-0.95, 0.83, 40.07], [-0.95, 4.0, 40.07], [-3.7, 2.42, 40.07], [-3.7, -0.76, 40.07], [-4.62, 0.83, 39.41], [-4.62, -2.34, 39.41], [-1.87, -0.76, 39.41], [-1.87, 2.42, 39.41], [-4.62, -2.34, 37.45], [-4.62, 0.83, 37.45], [-1.87, 2.42, 37.45], [-1.87, -0.76, 37.45], [-2.78, 0.83, 36.79], [-2.78, 4.0, 36.79], [-0.04, 5.59, 36.79], [-0.04, 2.42, 36.79], [-2.79, 4.0, 34.82], [-2.78, 0.83, 34.83], [-0.03, 2.43, 34.83], [-0.03, 5.58, 34.82], [-0.94, 0.83, 34.22], [-0.96, 4.0, 34.13], [-3.7, 2.41, 34.16], [-3.7, -0.75, 34.17], [-0.92, 3.99, 32.1], [-0.89, 0.83, 32.29], [-3.7, -0.74, 32.19], [-3.69, 2.4, 32.18], [-4.58, -2.34, 31.58], [-4.58, 0.83, 31.5], [-1.85, 2.35, 31.54], [-1.85, -0.71, 31.64], [-1.85, 1.77, 29.65]], "largest_force_eV_per_A": 0.039}, "notes_on_the_results": {"warnings": ["The slab of BP carries a field, by which its levels are put 0.39 eV higher at the interface than in its middle. The values are less sure for that.", "Alone, the slab of BP has states deep in its gap, as a face that isn't fully reconstructed does. Its bare levels, the dipole and the work may therefore be far from a real surface's.", "The joined cell has next to no gap in r²SCAN, so the offsets depend on how the states there are filled.", "The joined cell has rearranged, moving an atom of S in SnS₂ by 1.5 Å, and another search could end elsewhere.", "Alone, the slab of BP has rearranged, moving an atom of B by 2.2 Å. Its bare levels are that slab's, and the work is measured against it."]}, "run_times": ["structure search with the learned potential PET-MAD and D3 (108 atoms): 363 s on 16 vCPUs (AMD EPYC).", "r²SCAN+rVV10 potentials and edges of a bulk crystal in our DFT code, 2 runs (2 to 3 atoms): 4 to 6 s each on 16 vCPUs (AMD EPYC, Intel Xeon).", "HSE06 band edges of a bulk crystal in our DFT code, 2 runs (2 to 3 atoms): 7 s each on 16 vCPUs (Intel Xeon).", "r²SCAN+rVV10 relaxation of a slab in our DFT code, 5 runs (36 to 108 atoms): 24 to 474 s each on 16 vCPUs (AMD EPYC, Intel Xeon).", "r²SCAN+rVV10 single point of a slab in our DFT code, 5 runs (36 to 108 atoms): 16 to 81 s each on 16 vCPUs (AMD EPYC)."]}